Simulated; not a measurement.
{"material": "P4₂/nmc Nb₄O₅(201) on R-3m Th₃N₄(0001)", "family": "metals on semiconductors and insulators", "design": {"substrate": "Th3N4", "film": "Nb4O5", "fit": 1}, "method": "One abrupt interface between two stoichiometric slabs in vacuum, at 0 K, with the film strained to the substrate. Each crystal was relaxed beforehand in r²SCAN+rVV10 in VASP. The learned potential PET-MAD ranked its faces and endings, and with D3 chose the arrangement, and but for a ferromagnet set the film's thinning and inner displacements and each slab's far face, which DFT holds as they are. r²SCAN+rVV10 in our DFT code (PAW, 480 eV, dipole correction) relaxed up to 6 Å on each side of the interface, and the same atoms of each slab alone, for up to three pairs of endings. The values are those of the pair with the highest work of separation less what its two cuts cost in the potential. Band edges are those of the unstrained bulk crystals in HSE06, plus any spin–orbit shift from r²SCAN in VASP, lined up by the atoms' potentials in each slab's middle, and followed to the interface along any field there.", "check_against_measurements": {"summary": "The barriers were compared with published measurements on 249 pairs, whatever face was measured and with a pair's two barriers related by its measured gap, and were 0.45 eV off for electrons and 0.53 for holes (root mean square), with the largest misses on wide gaps. Their differences between two substrates under one metal beat predicting none, though for electrons only narrowly without the gaps of over 5 eV, but those between two metals on one substrate didn't: they were 0.44 eV off against 0.38, though 70% of those measured at 0.2 eV or more had the right sign. The works were compared with those of 62 pairs, mostly from liquid drops on ceramics or glass and then raised by 28% (the median by which the solid metals' calculated surface energies exceed their liquids' measured surface tensions), and were 0.76 J/m² too high on average, most of all on nitrides, SiC and diamond, and their differences were worse than predicting none (1.04 against 0.54 J/m²). The dipole is unchecked. Where two metals' barriers were calculated to differ by 0.65 eV or more, the measured difference was typically a third of that, so a ranking of metals is the calculation's, and may not hold in real contacts. The 25 electron barriers that were calculated at 0.6 eV or less, with 1.5 eV or more for holes, were 0.5 eV too low on average. About a fifth of the library was added after this comparison: most of its magnets, ordered alloys and semimetals, every crystal of over 24 atoms, and those with Pr, Nd or a noble gas. Eleven electron barriers with those metals, seven of them Cr's, were then 0.77 eV off, or 0.43 without Cr on BN, which was 2.2 eV too low. Three more were stopped unfinished.", "properties": {"electron barrier": {"bar": "missed, with an error in a change of substrate of 0.63 eV, against a bar of 0.40 and 1.31 for predicting no change", "least_change_taken_as_resolved": "0.65 eV"}, "hole barrier": {"bar": "missed, with an error in a change of substrate of 0.80 eV, against a bar of 0.40 and 1.71 for predicting no change", "least_change_taken_as_resolved": "0.8 eV"}}, "failed": {"a barrier's change between two metals on one substrate": "an error of 0.44 eV, against a bar of 0.40 and 0.38 for predicting no change", "work of separation": "an error in a change of 1.04 J/m², against a bar of 0.45 and 0.54 for predicting no change"}}, "warnings": ["Nothing tests whether the two crystals would react, or whether this interface could be grown. Other faces, endings or oxygen contents can give very different values."], "caution": "Some of these results are doubtful; see the notes after them.", "substrate": {"formula": "Th3N4", "space_group": "R-3m", "lattice_lengths_A": [3.872, 3.872, 27.299], "face": "(0001)", "cells_in_the_ending": 1, "outer_planes_before_relaxing": "N, Th at 0.6 Å, N at 2.4 Å", "hse06_gap_eV": 2.23, "spin_orbit_coupling_included": true, "bare_ionisation_energy_eV": 4.83, "bare_electron_affinity_eV": 2.59}, "film": {"formula": "Nb4O5", "space_group": "P4_2/nmc", "lattice_lengths_A": [6.645, 6.645, 4.8], "face": "(201)", "cells_in_the_ending": 1, "outer_planes_before_relaxing": "O₃, NbO₂ at 0.4 Å, Nb₆ at 0.9 Å, NbO₂ at 1.3 Å", "bare_work_function_eV": 3.67}, "fit": "1 cell of Nb₄O₅(201) on 6 of Th₃N₄(0001), with [010] along [10-10], in 77.9 Å² and 174 atoms; the film is strained by +0.9% and −0.5% in the plane and −0.1% along its normal", "values": {"electron_barrier_eV": 0.61, "hole_barrier_eV": 1.63, "work_of_separation_J_per_m2": 1.78, "shortest_distance_across_A": 2.09, "interface_dipole_eV": 0.46}, "standard_errors": {}, "definitions": {"electron_barrier_eV": "The substrate's conduction edge less the Fermi level.", "hole_barrier_eV": "The Fermi level less the substrate's valence edge.", "work_of_separation_J_per_m2": "The energy to part the interface into two relaxed slabs, with the film still strained.", "shortest_distance_across_A": "The shortest distance between an atom of the substrate and one of the film.", "interface_dipole_eV": "How far joining raises the film's levels against the substrate's, from where a common vacuum level puts them."}, "search": ["the learned potential PET-MAD, with D3's dispersion, relaxed 32 placings, and has a work of separation of 2.16 J/m² for this one", "Th₃N₄ ends, before relaxing and in one cell of its face, in N, Th at 0.6 Å, N at 2.4 Å", "Nb₄O₅ ends, before relaxing and in one cell of its face, in O₃, NbO₂ at 0.4 Å, Nb₆ at 0.9 Å, NbO₂ at 1.3 Å"], "other_endings": [], "bonding": "shortest distance across 2.09 Å (Nb–N, the film's atom first); contacts within 1.17 times their covalent radii and 0.7 Å of both atoms' shortest: Nb–N 10.3 per nm² at 2.09–2.54 Å, O–Th 9.0 per nm² at 2.33–2.81 Å", "structure": {"cell_A": [[0.0, 6.707, 0.0], [-11.616, 0.0, 0.0], [0.0, 0.0, 44.8]], "symbols": "N Th N Th N Th N N Th N Th N Th N N Th N Th N Th N N Th N Th N Th N N Th N Th N Th N N Th N Th N Th N N Th N Th N Th N N Th N Th N Th N N Th N Th N Th N N Th N Th N Th N N Th N Th N Th N N Th N Th N Th N O O O O O Nb Nb Nb Nb Nb Nb Nb Nb O O O O O O O O O O Nb Nb Nb Nb Nb Nb Nb Nb O O O O O O O O O O Nb Nb Nb Nb Nb Nb Nb Nb O O O O O O O O O O Nb Nb Nb Nb Nb Nb Nb Nb O O O O O O O O O O Nb Nb Nb Nb Nb Nb Nb Nb O O O O O", "substrate_atoms": 84, "positions_from_the_learned_potential_A": [[-5.82, 1.1, 7.19], [-7.76, 2.22, 7.76], [-5.8, 3.35, 9.58], [-5.82, 1.11, 10.79], [-7.74, 2.24, 11.98], [-5.81, 3.35, 13.82], [-5.81, 1.12, 14.4], [-5.81, 3.35, 16.27], [-5.81, 1.12, 16.85], [-7.74, 2.24, 18.69], [-7.79, 0.19, 19.87], [-6.17, 1.4, 21.23], [-7.73, 2.38, 22.84], [-7.98, 0.08, 24.48], [-7.76, 4.46, 7.19], [-9.7, 5.57, 7.76], [-7.74, 6.7, 9.58], [-7.76, 4.46, 10.79], [-9.68, 5.59, 11.98], [-7.74, 6.71, 13.82], [-7.74, 4.47, 14.4], [-7.74, 6.71, 16.27], [-7.74, 4.47, 16.85], [-9.68, 5.59, 18.69], [-9.72, 3.38, 19.84], [-7.88, 4.57, 21.57], [-9.81, 5.38, 22.93], [-9.72, 3.27, 23.79], [-1.95, 1.1, 7.19], [-3.89, 2.22, 7.76], [-1.93, 3.35, 9.58], [-1.95, 1.11, 10.79], [-3.87, 2.24, 11.98], [-1.94, 3.35, 13.82], [-1.94, 1.12, 14.4], [-1.94, 3.35, 16.27], [-1.94, 1.12, 16.85], [-3.87, 2.24, 18.69], [-3.82, 6.68, 19.91], [-2.01, 1.22, 20.87], [-3.89, 2.21, 22.72], [-4.04, 6.58, 22.31], [-3.89, 4.46, 7.19], [-5.82, 5.57, 7.76], [-3.87, 6.7, 9.58], [-3.89, 4.46, 10.79], [-5.81, 5.59, 11.98], [-3.87, 6.71, 13.82], [-3.87, 4.47, 14.4], [-3.87, 6.71, 16.27], [-3.87, 4.47, 16.85], [-5.81, 5.59, 18.69], [-5.69, 3.34, 19.8], [-3.76, 4.04, 21.08], [-6.04, 5.72, 22.87], [-5.69, 3.57, 23.55], [-9.7, 1.1, 7.19], [-0.02, 2.22, 7.76], [-9.67, 3.35, 9.58], [-9.69, 1.11, 10.79], [-11.62, 2.24, 11.98], [-9.68, 3.35, 13.82], [-9.68, 1.12, 14.4], [-9.68, 3.35, 16.27], [-9.68, 1.12, 16.85], [-0.0, 2.24, 18.69], [-0.1, 0.04, 19.84], [-9.32, 1.45, 21.27], [-11.47, 2.04, 22.81], [-11.59, 6.56, 22.14], [-0.02, 4.46, 7.19], [-1.95, 5.57, 7.76], [-11.61, 6.7, 9.58], [-0.01, 4.46, 10.79], [-1.94, 5.59, 11.98], [-0.0, 6.71, 13.82], [-11.62, 4.47, 14.4], [-0.0, 6.71, 16.27], [-0.0, 4.47, 16.85], [-1.94, 5.59, 18.69], [-1.91, 3.28, 19.82], [-11.51, 3.9, 21.3], [-2.04, 5.76, 22.85], [-2.76, 3.82, 24.36], [-10.95, 1.96, 37.6], [-10.95, 5.19, 37.61], [-2.34, 3.58, 37.3], [-4.96, 2.14, 37.31], [-4.96, 5.02, 37.31], [-0.27, 0.22, 37.09], [-6.38, 3.58, 36.7], [-3.04, 5.47, 36.81], [-3.04, 1.68, 36.81], [-9.25, 4.91, 36.49], [-9.25, 2.25, 36.49], [-5.62, 0.22, 36.61], [-0.25, 3.58, 36.45], [-7.21, 1.65, 36.32], [-7.21, 5.5, 36.32], [-10.03, 0.22, 35.99], [-1.08, 1.64, 35.84], [-1.08, 5.51, 35.84], [-3.38, 2.13, 34.89], [-3.38, 5.03, 34.89], [-6.13, 3.57, 34.81], [-8.9, 2.12, 34.44], [-8.9, 5.03, 34.44], [-4.23, 0.22, 34.39], [-10.38, 3.58, 34.15], [-6.97, 5.61, 34.12], [-6.97, 1.54, 34.12], [-1.5, 4.94, 33.88], [-1.5, 2.21, 33.88], [-9.72, 0.22, 33.84], [-4.22, 3.58, 33.6], [-11.16, 1.67, 33.52], [-11.16, 5.48, 33.52], [-2.29, 0.22, 33.32], [-5.08, 1.68, 33.14], [-5.08, 5.48, 33.14], [-7.34, 2.14, 32.16], [-7.34, 5.01, 32.16], [-10.11, 3.57, 31.95], [-1.25, 2.14, 31.76], [-1.25, 5.01, 31.76], [-8.17, 0.22, 31.64], [-2.71, 3.58, 31.4], [-10.9, 5.56, 31.4], [-10.9, 1.59, 31.4], [-5.46, 4.95, 31.15], [-5.45, 2.21, 31.16], [-2.02, 0.22, 31.16], [-8.19, 3.58, 30.91], [-3.48, 1.65, 30.8], [-3.48, 5.49, 30.8], [-6.24, 0.22, 30.6], [-9.02, 1.65, 30.39], [-9.01, 5.5, 30.39], [-11.27, 2.14, 29.42], [-11.28, 5.01, 29.43], [-2.39, 3.57, 29.23], [-5.18, 2.13, 29.03], [-5.19, 5.02, 29.04], [-0.49, 0.24, 28.93], [-6.65, 3.57, 28.72], [-3.21, 5.56, 28.68], [-3.22, 1.59, 28.66], [-9.42, 4.92, 28.42], [-9.4, 2.24, 28.43], [-5.97, 0.22, 28.4], [-0.53, 3.58, 28.18], [-7.44, 1.67, 28.11], [-7.46, 5.47, 28.12], [-10.27, 0.2, 27.73], [-1.35, 1.68, 27.64], [-1.34, 5.52, 27.7], [-3.62, 2.12, 26.6], [-3.58, 4.99, 26.68], [-6.35, 3.53, 26.53], [-9.07, 2.17, 26.3], [-9.2, 5.03, 26.25], [-4.42, 0.19, 26.3], [-10.57, 3.53, 25.77], [-7.18, 5.52, 26.07], [-7.1, 1.5, 26.02], [-1.59, 4.76, 25.84], [-1.69, 2.16, 25.68], [-9.75, 0.3, 25.73], [-4.64, 3.56, 25.34], [-11.36, 1.57, 25.28], [-11.44, 5.31, 24.89], [-1.96, 1.2, 23.83], [-5.34, 1.49, 24.91], [-5.37, 5.53, 25.06]], "relaxed_positions_A": [[-5.82, 1.1, 7.19], [-7.76, 2.22, 7.76], [-5.8, 3.35, 9.58], [-5.82, 1.11, 10.79], [-7.74, 2.24, 11.98], [-5.81, 3.35, 13.82], [-5.81, 1.12, 14.4], [-5.81, 3.35, 16.27], [-5.81, 1.12, 16.85], [-7.74, 2.24, 18.69], [-7.77, 0.1, 19.9], [-6.13, 1.34, 21.23], [-7.74, 2.27, 22.91], [-8.02, 0.1, 24.51], [-7.76, 4.46, 7.19], [-9.7, 5.57, 7.76], [-7.74, 6.7, 9.58], [-7.76, 4.46, 10.79], [-9.68, 5.59, 11.98], [-7.74, 6.71, 13.82], [-7.74, 4.47, 14.4], [-7.74, 6.71, 16.27], [-7.74, 4.47, 16.85], [-9.68, 5.59, 18.69], [-9.71, 3.37, 19.85], [-7.75, 4.57, 21.41], [-9.69, 5.46, 22.95], [-9.67, 3.32, 23.78], [-1.95, 1.1, 7.19], [-3.89, 2.22, 7.76], [-1.93, 3.35, 9.58], [-1.95, 1.11, 10.79], [-3.87, 2.24, 11.98], [-1.94, 3.35, 13.82], [-1.94, 1.12, 14.4], [-1.94, 3.35, 16.27], [-1.94, 1.12, 16.85], [-3.87, 2.24, 18.69], [-3.81, 6.68, 19.93], [-1.94, 1.22, 20.87], [-3.89, 2.23, 22.74], [-3.97, 6.63, 22.39], [-3.89, 4.46, 7.19], [-5.82, 5.57, 7.76], [-3.87, 6.7, 9.58], [-3.89, 4.46, 10.79], [-5.81, 5.59, 11.98], [-3.87, 6.71, 13.82], [-3.87, 4.47, 14.4], [-3.87, 6.71, 16.27], [-3.87, 4.47, 16.85], [-5.81, 5.59, 18.69], [-5.78, 3.35, 19.83], [-3.88, 4.14, 21.08], [-5.9, 5.63, 22.88], [-5.71, 3.46, 23.62], [-9.7, 1.1, 7.19], [-0.02, 2.22, 7.76], [-9.67, 3.35, 9.58], [-9.69, 1.11, 10.79], [-11.62, 2.24, 11.98], [-9.68, 3.35, 13.82], [-9.68, 1.12, 14.4], [-9.68, 3.35, 16.27], [-9.68, 1.12, 16.85], [0.0, 2.24, 18.69], [-0.06, 0.01, 19.96], [-9.37, 1.4, 21.26], [-11.52, 2.17, 22.81], [-11.52, 6.61, 22.35], [-0.02, 4.46, 7.19], [-1.95, 5.57, 7.76], [-11.61, 6.7, 9.58], [-0.01, 4.46, 10.79], [-1.94, 5.59, 11.98], [0.0, 6.71, 13.82], [-11.62, 4.47, 14.4], [0.0, 6.71, 16.27], [0.0, 4.47, 16.85], [-1.94, 5.59, 18.69], [-1.93, 3.31, 19.84], [-11.58, 4.04, 21.24], [-1.98, 5.78, 22.91], [-2.81, 3.87, 24.4], [-10.9, 1.86, 37.67], [-10.91, 5.09, 37.68], [-2.3, 3.47, 37.37], [-4.91, 2.03, 37.38], [-4.91, 4.91, 37.38], [-0.23, 0.12, 37.16], [-6.33, 3.47, 36.77], [-3.0, 5.37, 36.88], [-3.0, 1.58, 36.88], [-9.2, 4.8, 36.56], [-9.21, 2.15, 36.56], [-5.58, 0.12, 36.68], [-0.2, 3.47, 36.52], [-7.16, 1.55, 36.39], [-7.17, 5.39, 36.39], [-9.99, 0.12, 36.06], [-1.04, 1.54, 35.91], [-1.04, 5.41, 35.91], [-3.33, 2.02, 34.96], [-3.33, 4.93, 34.96], [-6.09, 3.47, 34.88], [-8.86, 2.02, 34.51], [-8.86, 4.93, 34.51], [-4.19, 0.12, 34.46], [-10.33, 3.47, 34.22], [-6.93, 5.51, 34.19], [-6.93, 1.44, 34.19], [-1.45, 4.84, 33.95], [-1.46, 2.11, 33.95], [-9.68, 0.12, 33.91], [-4.17, 3.47, 33.67], [-11.12, 1.57, 33.59], [-11.12, 5.37, 33.59], [-2.25, 0.12, 33.39], [-5.04, 1.57, 33.21], [-5.04, 5.37, 33.21], [-7.29, 2.04, 32.23], [-7.3, 4.91, 32.23], [-10.07, 3.47, 32.02], [-1.21, 2.04, 31.83], [-1.21, 4.91, 31.83], [-8.13, 0.12, 31.71], [-2.67, 3.47, 31.47], [-10.86, 5.45, 31.47], [-10.86, 1.49, 31.47], [-5.42, 4.85, 31.22], [-5.41, 2.11, 31.23], [-1.98, 0.12, 31.23], [-8.15, 3.48, 30.98], [-3.44, 1.55, 30.87], [-3.44, 5.39, 30.86], [-6.2, 0.12, 30.67], [-8.97, 1.55, 30.46], [-8.97, 5.39, 30.46], [-11.22, 2.02, 29.48], [-11.23, 4.9, 29.5], [-2.36, 3.46, 29.27], [-5.13, 2.04, 29.11], [-5.14, 4.92, 29.11], [-0.46, 0.11, 29.01], [-6.6, 3.47, 28.8], [-3.18, 5.46, 28.75], [-3.18, 1.49, 28.73], [-9.36, 4.8, 28.49], [-9.34, 2.15, 28.49], [-5.89, 0.13, 28.5], [-0.45, 3.46, 28.24], [-7.39, 1.58, 28.19], [-7.4, 5.38, 28.21], [-10.23, 0.1, 27.78], [-1.29, 1.56, 27.7], [-1.29, 5.38, 27.77], [-3.53, 2.07, 26.67], [-3.53, 4.86, 26.76], [-6.24, 3.44, 26.62], [-9.03, 2.04, 26.34], [-9.08, 4.92, 26.33], [-4.3, 0.1, 26.34], [-10.5, 3.45, 25.88], [-7.11, 5.53, 26.15], [-7.03, 1.39, 26.1], [-1.56, 4.7, 25.85], [-1.63, 2.08, 25.76], [-9.79, 0.16, 25.84], [-4.6, 3.5, 25.43], [-11.27, 1.5, 25.33], [-11.3, 5.39, 25.26], [-1.89, 1.36, 23.81], [-5.26, 1.41, 25.02], [-5.33, 5.46, 25.13]], "largest_force_eV_per_A": 0.071}, "notes_on_the_results": {"known_limit": "The crystals have begun to react or mix, which the values include, where atoms have lost at least half of their shortest bonds to their own crystal and are bonded to the other: 1 O of Nb₄O₅ (from Nb to Th). Against measurements of liquid metals on crystals with a gap, this method's works of separation did worse than predicting no change. They are those of ideal, clean faces, and can be many times the measured ones, above all on diamond, SiC and nitrides. Our DFT code often warns that a k-mesh, which is shifted off Γ, lacks the crystal's symmetry. For 107 bulk crystals with that warning, the HSE06 gaps were within 0.1 eV of VASP's. Its effect on the slabs is untested.", "warnings": ["The interface has rearranged, moving an atom of N in Th₃N₄ by 1.4 Å and an atom of O in Nb₄O₅ by 1.9 Å. The work includes that, and another search could end elsewhere."]}, "run_times": ["structure search with the learned potential PET-MAD and D3 (174 atoms): 338 s on 16 vCPUs (AMD EPYC).", "r²SCAN+rVV10 potentials and edges of a bulk crystal in our DFT code (7 atoms): 6 s on 16 vCPUs (AMD EPYC).", "HSE06 band edges of a bulk crystal in our DFT code (7 atoms): 7 s on 16 vCPUs (AMD EPYC).", "r²SCAN+rVV10 relaxation of a slab in our DFT code, 3 runs (84 to 174 atoms): 156 to 1,903 s each on 16 vCPUs (AMD EPYC, Intel Xeon).", "r²SCAN+rVV10 single point of a slab in our DFT code (174 atoms): 384 s on 60 vCPUs (AMD EPYC).", "r²SCAN+rVV10 single point of a slab in our DFT code, 2 runs (84 to 90 atoms): 99 to 143 s each on 16 vCPUs (AMD EPYC, Intel Xeon)."]}